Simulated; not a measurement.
{"title": "Diffusion of Ir through W₂C, as an interstitial", "series": ["Guests in W₂C, between the sites", "Ir in conducting carbides, between the sites"], "method": "Plane-wave PAW DFT in our DFT code, in a neutral periodic cell of the ideal crystal, of fixed size, at 0 K, with no zero-point energy or spin–orbit coupling. The learned potential PET-OMat-S 1.0 proposed starting structures, and gives none of the values. r²SCAN relaxed them with quicker settings: a 2×2×2 k-mesh, a smearing of 0.2 eV, coarser grids, larger cores for a host's late metals, and plane waves that fade out around 390 eV. r²SCAN's energies are single points at those structures, on a 6×6×6 mesh (interpolated from a coarser one) with that cutoff at 570 eV and a search for lower electronic and magnetic states, and are extrapolated from a smearing of 0.1 eV to none. PBEsol, RPBE and optB86b-vdW gave single points on the coarse mesh, with spin only where r²SCAN has moments and with those structures stretched to each one's own lattice, and take r²SCAN's correction for the mesh.", "search": "The potential found 19 forms and tried 74 paths between them. r²SCAN then made 20 relaxations, screened the saddles that could matter by single points, and made 10 climbing-image elastic bands, from bent starts. No saddle's vibrations were calculated. The search lets the guest push out a host atom that stays near, but adds no other defect to the ideal crystal. This is diffusion through the perfect lattice, while in a real film grain boundaries are often much faster.", "definitions": "The migration barrier is the highest saddle of the lowest path found on which the guest can travel without end, over the defect's lowest form. The highest saddle over the guest's own element is the solution energy plus the barrier. The guest comes from face-centred cubic Ir. The host's formation energy takes its carbon from diamond. A relaxation volume is by how much the defect would swell the crystal at a fixed shape (which the bulk modulus also assumes), and directions are on the conventional cell's three axes.", "known_errors": "Interstitials' barriers in compounds haven't been checked against measurements. In tests, a final mesh 1.6 times as dense moved 9 barriers by 0.01 eV on average (0.4% of their size, and 0.03 eV at most), and 21 vacancies' formation energies by 0.03 eV on average (1.4% of their size, and 0.13 eV at most). Cells of twice the size moved 14 barriers by 0.09 eV on average (3.0% of their size, and 0.39 eV at most), and 12 vacancies' formation energies by 0.07 eV on average (2.3% of their size, and 0.29 eV at most). VASP in our DFT code's place moved 7 barriers by 0.01 eV on average (0.3% of their size, and 0.02 eV at most), and 4 vacancies' formation energies by 0.01 eV on average (0.3% of their size, and 0.02 eV at most). The search can miss a lower path or form. Of 53 routes that a test searched again, twice as hard and with other potentials, 4 ended with a saddle or a resting form over 0.1 eV lower, and 2 with one that much higher, by up to 23% of the barrier. ", "host": {"name": "W₂C", "structure": "ε-Fe₂N type, a hexagonal metal with half its octahedral holes filled", "space_group": "P-31m (162)", "r²SCAN lattice constants, Å": [5.226, 5.226, 4.745], "r²SCAN bulk modulus, GPa": 352, "supercell": "108 sites, at least 11.48 Å from their images", "formation energy, eV per atom": {"r²SCAN": -0.03, "PBEsol": -0.08, "RPBE": -0.05, "optB86b-vdW": -0.07}, "r²SCAN mean Bader charges, e": {"W": 0.89, "C": -1.78}, "r²SCAN chemical potentials, in eV from the pure elements'": {"W-rich": {"W": 0.0, "C": -0.08}, "C-rich": {"W": -0.04, "C": 0.0}}}, "values": {"migration barrier, eV": {"r²SCAN": 1.31, "PBEsol": 1.26, "RPBE": 1.23, "optB86b-vdW": 1.25}, "solution energy, eV": {"r²SCAN": 4.84, "PBEsol": 4.92, "RPBE": 4.85, "optB86b-vdW": 4.68}, "highest saddle over the guest's own element, eV": {"r²SCAN": 6.15, "PBEsol": 6.18, "RPBE": 6.08, "optB86b-vdW": 5.93}, "directions": "That barrier is for travel within the (0 0 1) plane or any equivalent.", "migration barrier in all three dimensions, eV": {"r²SCAN": 2.32, "PBEsol": 2.55, "RPBE": 2.21, "optB86b-vdW": 2.48}, "agreement": "r²SCAN, PBEsol, RPBE and optB86b-vdW put the migration barrier from 1.23 to 1.31 eV, a spread of 6% of r²SCAN's value."}, "rates": {"about": "Each is log₁₀ of a rate in s⁻¹, as ν exp(−E/kT) with that functional's energy. ν is 2.2 THz, the frequency in a sine-shaped well of the limiting hop's r²SCAN height, length and mass. That leaves out the entropy and the number of equivalent hops, which can add two or more decades, and an error of 0.1 eV is 0.75 decades at 400 °C.", "one interstitial's passages over the highest saddle": {"100 °C": {"r²SCAN": -5.4, "PBEsol": -4.7, "RPBE": -4.2, "optB86b-vdW": -4.6}, "400 °C": {"r²SCAN": 2.5, "PBEsol": 2.9, "RPBE": 3.1, "optB86b-vdW": 3.0}, "800 °C": {"r²SCAN": 6.2, "PBEsol": 6.4, "RPBE": 6.6, "optB86b-vdW": 6.5}}}, "the lowest form, in r²SCAN": {"form": "The guest lies off the sites, 2.11 Å from the nearest.", "guest's nearest atoms' distances, Å": {"C": [2.13, 2.13], "W": [2.51, 2.51, 2.51, 2.51, 2.51, 2.51]}, "guest's Bader charge, e": -0.56, "guest's Bader volume, Å³": 15.0, "guest's moment, μB": 0.0, "relaxation volume, Å³": 15.3, "atoms around the guest (x y z from it, Å)": "C 0.00 0.00 -2.13; C 0.00 0.00 2.13; W -1.04 1.81 -1.39; W 2.09 0.00 -1.39; W -1.04 -1.81 -1.39; W 1.04 -1.81 1.39; W 1.04 1.81 1.39; W -2.09 0.00 1.39; C 0.00 -3.04 0.00; C 2.63 -1.52 0.00; C 2.63 1.52 0.00; C -2.63 -1.52 0.00; C 0.00 3.04 0.00; C -2.63 1.52 0.00"}, "the highest saddle, in r²SCAN": {"on a hop in which": "the guest moves 1.53 Å", "guest's nearest atoms' distances, Å": {"C": [2.24, 2.44, 2.44], "W": [2.36, 2.52, 2.67, 2.67, 2.7, 2.7]}, "guest's Bader charge, e": -0.74, "guest's Bader volume, Å³": 16.1, "guest's moment, μB": 0.0, "relaxation volume, Å³": 16.0, "atoms around the guest (x y z from it, Å)": "C 1.11 -1.92 -0.31; W 0.78 -1.35 1.77; C -1.46 -0.47 1.90; C 1.14 1.03 1.90; W -0.78 1.36 -1.97; W -0.55 -1.94 -1.75; W 1.95 -0.50 -1.75; W -2.38 1.11 0.65; W 0.23 2.61 0.65; W -2.29 -1.89 0.63; W 2.78 1.04 0.63; C -1.53 2.65 -0.51; W -0.62 1.07 3.00; C -1.50 -0.40 -2.92; C 1.10 1.09 -2.92"}, "path": {"about": "Energies here are r²SCAN's with the quicker settings, over form A, which is the lowest with the final ones. These hops can be repeated without end, and each round advances the guest by 2.61 Å along [1 1 0] on average.", "forms": {"A": {"energy, eV": 0.0, "form": "The guest lies off the sites, 2.11 Å from the nearest."}, "B": {"energy, eV": 0.96, "form": "The guest lies off the sites, 1.4 Å from the nearest. Empty or shared site: W (1.4 Å from the guest). An atom of W (2.3 Å from the guest) lies off the sites, 2.1 Å from an atom of C."}, "C": {"energy, eV": 1.07, "form": "The guest lies off the sites, 2.09 Å from the nearest."}}, "hops": [{"from": "B", "to": "C", "in which": "the guest moves 0.78 Å", "top, eV": 1.13}, {"from": "C", "to": "B", "in which": "the guest moves 0.78 Å", "top, eV": 1.13}, {"from": "B", "to": "B", "in which": "the guest moves 1.53 Å", "top, eV": 1.4}]}, "run_times": ["r²SCAN relaxation of the perfect supercell, in our DFT code (108 atoms): 67 s on 16 vCPUs (AMD EPYC).", "r²SCAN single points at the full cutoff, on the fine mesh with a search for lower electronic states, and on the coarse mesh, in our DFT code (108 atoms): 456 s on 32 vCPUs (AMD EPYC).", "single points in PBEsol, RPBE, optB86b-vdW, in our DFT code (108 atoms): 149 s on 8 vCPUs (Intel Xeon).", "relaxations of a reference crystal or molecule in each functional, in our DFT code, 8 runs (1 to 9 atoms): 8 to 87 s each on 8 vCPUs (AMD EPYC, Intel Xeon).", "a search for forms and paths with the learned potential PET-OMat-S 1.0, which only proposes structures (109 atoms): 1,497 s on 8 vCPUs (Intel Xeon).", "a stretch of the search for the lowest path, which is many r²SCAN relaxations and elastic bands, in our DFT code (109 atoms): 260 s on one H100.", "r²SCAN single points at the full cutoff, on the fine mesh with a search for lower electronic states, and on the coarse mesh, in our DFT code, 4 runs (109 atoms): 35 to 43 s each on one H100.", "single points in PBEsol, RPBE, optB86b-vdW, in our DFT code (109 atoms): 25 s on one H100."]}